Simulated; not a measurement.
{"formula": "Ca10(AsO4)6(CO3)", "space_group": "P1", "property": "orbital make-up of the electronic states", "method": {"name": "r²SCAN, with Löwdin's projections of the states", "program": "our DFT code", "known_error": "In our tests on 61 crystals, our DFT code and VASP agreed within 0.05 eV on a centre and 1 point on a share nine times in ten, but another choice of orbitals often changes a share by 10 to 60% of itself, and typically moves a centre by 0.1 eV, or by 0.3 for an early metal's d and 0.7 for a metal's p."}, "notes": ["Our DFT code projects the states on free atoms' orbitals, made orthogonal by Löwdin's method, and our own script averages over energy, so counts and shares are approximate.", "A shell's centre is the mean energy of the middle 80% of its filled states, over all its element's atoms, and its marks are the means around their 10% and 90% points. Its count includes its share of the bonds, so a formally empty shell has one too.", "What a shell has below the lowest energy that is counted, as in the 2s bands of N, O and F, is left out, so its count can be short.", "Energies are from the valence-band top, and states are counted down to −12 eV, or −17 for As 4s. A shell may have gaps between its marks, so its centre is a mean and needn't be a level. Weight in a distant band can pull a mark far out, and the centre too.", "The shares of the highest filled and the lowest empty state are means over any states that are degenerate with them. Those within 0.3 eV can differ, since a flatter band nearby can outweigh that state.", "The empty d shell of Ca is projected on for the shares, and not for the counts.", "The d shell of Ca is wide enough to take in part of the neighbours' states, so its weight in the filled states can be too high.", "The remaining notes are on the crystal's structure and ground state.", "The gap in r²SCAN is typically 20 to 30% too narrow, by our tests."], "caution": "Some of these results are doubtful; see the notes after them.", "values": {"filled_shells": {"C 2p": {"electrons_per_atom": 1.4, "centre_eV": -5.86, "lower_mark_eV": -6.0, "upper_mark_eV": -5.2}, "As 4s": {"electrons_per_atom": 0.5, "centre_eV": -8.02, "lower_mark_eV": -8.2, "upper_mark_eV": -7.8}, "As 4p": {"electrons_per_atom": 1.2, "centre_eV": -4.56, "lower_mark_eV": -5.0, "upper_mark_eV": -3.5}, "O 2p": {"electrons_per_atom": 5.1, "centre_eV": -2.3, "lower_mark_eV": -5.5, "upper_mark_eV": -0.8}}, "shares_within_0.3_eV_of_the_valence_band_top_percent": {"O 2p": 96, "Ca 3d": 3, "the rest": 1}, "shares_within_0.3_eV_of_the_conduction_band_bottom_percent": {"O 2p": 17, "As 4s": 13, "Ca 3d": 3, "As 4p": 1, "the rest": 66}, "shares_of_the_highest_filled_state_percent": {"O 2p": 96, "Ca 3d": 3, "the rest": 1}, "shares_of_the_lowest_empty_state_percent": {"O 2p": 14, "As 4s": 12, "Ca 3d": 2, "As 4p": 1, "the rest": 71}}, "structure": {"cell": {"a": 6.97, "b": 9.68, "c": 9.926, "alpha": 60.51, "beta": 88.68, "gamma": 88.43}, "sites": [["Ca", "1a", 0, 0, 0], ["Ca", "1a", -0.0003, 0.4894, 0.2498], ["Ca", "1a", 0.0011, 0.7183, 0.532], ["Ca", "1a", 0.2585, 0.3947, 0.9103], ["Ca", "1a", 0.2643, 0.0727, 0.6054], ["Ca", "1a", 0.5141, 0.9684, 0.2826], ["Ca", "1a", 0.5137, 0.4652, 0.5316], ["Ca", "1a", 0.5168, 0.7456, -0.0017], ["Ca", "1a", 0.7516, 0.0711, 0.5717], ["Ca", "1a", 0.7679, 0.4016, 0.9448], ["C", "1a", 0.2619, 0.735, 0.2555], ["As", "1a", 0.0008, 0.3273, 0.6361], ["As", "1a", 0.013, 0.0964, 0.2895], ["As", "1a", 0.0181, 0.7498, 0.8653], ["As", "1a", 0.4993, 0.3643, 0.2288], ["As", "1a", 0.5108, 0.129, 0.8862], ["As", "1a", 0.5073, 0.7086, 0.6595], ["O", "1a", 0.0331, 0.203, 0.3826], ["O", "1a", 0.0279, 0.55, 0.9459], ["O", "1a", 0.1038, 0.6741, 0.3283], ["O", "1a", 0.1914, 0.9601, 0.3456], ["O", "1a", 0.2224, 0.3405, 0.5601], ["O", "1a", 0.2347, 0.8304, 0.8416], ["O", "1a", 0.2602, 0.8284, 0.1101], ["O", "1a", 0.281, 0.1441, 0.9319], ["O", "1a", 0.303, 0.6203, 0.6541], ["O", "1a", 0.3226, 0.5023, 0.1729], ["O", "1a", 0.4245, 0.7048, 0.3247], ["O", "1a", 0.4912, 0.9085, 0.568], ["O", "1a", 0.4823, 0.2591, 0.1334], ["O", "1a", 0.5083, 0.246, 0.422], ["O", "1a", 0.5294, 0.049, 0.7682], ["O", "1a", 0.561, 0.6209, 0.8501], ["O", "1a", 0.5793, 0.3214, 0.7991], ["O", "1a", 0.6505, 0.0174, 0.042], ["O", "1a", 0.6756, 0.6589, 0.5651], ["O", "1a", 0.7033, 0.4688, 0.1602], ["O", "1a", 0.8121, 0.9896, 0.3634], ["O", "1a", 0.8361, 0.4062, 0.4932], ["O", "1a", 0.8745, 0.7841, 0.9865], ["O", "1a", 0.93, 0.8371, 0.6832], ["O", "1a", 0.9607, 0.128, 0.7325], ["O", "1a", 0.998, 0.2071, 0.0952], ["O", "1a", 0.9901, 0.4143, 0.7476]], "relaxed_in": "r²SCAN", "starting_structure": "a guess, made by putting other elements into another crystal's structure, and relaxing or resizing it with learned potentials"}, "ground_state": {"method": "r²SCAN", "program": "our DFT code", "energy_above_hull_meV_per_atom": 0, "magnetic_order": "none"}, "notes_on_the_results": {"notes": ["The rest of the states lies in shells that aren't named, such as most elements' outer s, or in no orbital, as between the atoms. At the conduction-band bottom it is so large that the named shells are a poor description. Most metals' empty p shells aren't projected on, so their neighbours' counts and shares take in part of that weight."]}, "run_times": {"this_property": ["Our DFT code, r²SCAN single point with density of states, 2 runs (44 atoms, 36 k-points, 392-point k-mesh for the density of states): 8.5 to 9.8 min each on 16 vCPUs (AMD EPYC).", "Of these, the runs added for the analysis of the shells (methods run: r²SCAN) used 2.3 vCPU-hours.", "Of these, the runs added for the analysis of the band edges (methods run: r²SCAN) used 2.6 vCPU-hours.", "A calculation may also rest on runs that weren't added for it."]}}